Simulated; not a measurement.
{"material": "Fdd2 Au₂O₃(010) on I-4 InPS₄(100)", "family": "junctions of semiconductors and insulators", "design": {"substrate": "InPS4", "film": "Au2O3", "fit": 1}, "method": "One abrupt interface between two stoichiometric slabs in vacuum, at 0 K, with the film strained to the substrate. Indices are on the axes of each space group's standard setting. Each crystal was relaxed beforehand in r²SCAN+rVV10 in VASP. The learned potential PET-MAD ranked its faces and endings, and with D3 chose the arrangement, and but for magnetic metals and some other magnets set the film's thinning and inner displacements and each slab's far face, which DFT holds as they are. r²SCAN+rVV10 in our DFT code (PAW, 480 eV, dipole correction) relaxed up to 6 Å on each side of the interface, and the same atoms of each slab alone, for up to three pairs of endings. The values are those of the pair with the highest work of separation less the cost of its two cuts, which is the potential's less what the bare slabs gain in DFT. Band edges are those of the unstrained bulk crystals in HSE06, plus any spin–orbit shift from r²SCAN in VASP, lined up by the atoms' potentials in each slab's middle, and followed to the interface along any field there.", "check_against_measurements": {"summary": "The valence offsets were compared with published measurements on 103 pairs, whatever face was measured, and the conduction offsets on 40, many of them derived from measured gaps. They were 0.91 and 0.93 eV off (root mean square). Half of the valence offsets were within 0.38 eV, but 19 missed by over 1 eV, and the worst by 3.9 eV. Sorted afterwards, those with a face that is said to be made neutral by a partly filled plane, or with a warning of a field, did no better than predicting no change, and those with a gap of over 6 eV were about 1.2 eV off. The work and the dipole are unchecked. About a fifth of the library was added after this comparison: most of its magnets, ordered alloys and semimetals, every crystal of over 24 atoms, and those with Pr, Nd or a noble gas.", "properties": {"valence offset": {"bar": "missed, with a mean error in a change of 0.92 eV, against a bar of 0.35 and 1.76 for predicting no change", "least_change_taken_as_resolved": "0.95 eV"}, "conduction offset": {"bar": "missed, with a mean error in a change of 0.70 eV, against a bar of 0.35 and 1.42 for predicting no change", "least_change_taken_as_resolved": "0.95 eV"}}}, "known_limit": "Our DFT code often warns that a k-mesh, which is shifted off Γ, lacks the crystal's symmetry. For 107 bulk crystals with that warning, the HSE06 gaps were within 0.1 eV of VASP's. Its effect on the slabs is untested.", "warnings": ["Nothing tests how far the two crystals would react in time, or whether this interface could be grown. Other faces, endings or oxygen contents can give very different values."], "caution": "Some of these results are doubtful; see the notes after them.", "substrate": {"formula": "InPS4", "space_group": "I-4", "lattice_lengths_A": [5.637, 5.637, 9.058], "face": "(100)", "cells_in_the_ending": 1, "outer_planes_before_relaxing": "S₂, InP at 1.3 Å, S₂ at 2.6 Å, S₂ at 2.9 Å (the cut goes through a plane of S₃, and leaves it partly filled, with S₂)", "on_the_relaxed_bare_face": "each element's outermost atom lies at a depth of 0.0 Å for S, 1.2 Å for P and 2.0 Å for In", "hse06_gap_eV": 3.47, "r2scan_rvv10_gap_without_spin_orbit_coupling_eV": 2.81, "spin_orbit_coupling_included": true, "bare_ionisation_energy_eV": 7.36, "bare_electron_affinity_eV": 3.89}, "film": {"formula": "Au2O3", "space_group": "Fdd2", "lattice_lengths_A": [10.542, 12.862, 3.847], "face": "(010)", "cells_in_the_ending": 1, "outer_planes_before_relaxing": "O, Au at 0.5 Å, O at 1.1 Å, Au at 1.6 Å", "on_the_relaxed_bare_face": "each element's outermost atom lies at a depth of 0.0 Å for O and 0.5 Å for Au", "note": "The lattice lengths are the unstrained crystal's, and the bare levels the strained film's.", "hse06_gap_eV": 2.5, "r2scan_rvv10_gap_without_spin_orbit_coupling_eV": 1.28, "spin_orbit_coupling_included": true, "bare_ionisation_energy_eV": 7.66, "bare_electron_affinity_eV": 5.16}, "fit": "5 cells of Au₂O₃(010) on 2 of InPS₄(100), with [100] along [011], in 102.1 Å² and 259 atoms; the film is strained by +3.8% and −2.9% in the plane and +0.0% along its normal", "values": {"valence_offset_eV": -0.16, "conduction_offset_eV": -1.12, "work_of_separation_J_per_m2": 1.26, "shortest_distance_across_A": 1.6, "interface_dipole_eV": 0.15, "alignment": "staggered (type II), with the lower conduction edge in Au₂O₃ and the higher valence edge in InPS₄"}, "standard_errors": {}, "definitions": {"valence_offset_eV": "The film's valence edge less the substrate's.", "conduction_offset_eV": "The film's conduction edge less the substrate's.", "work_of_separation_J_per_m2": "The energy to part the interface into two relaxed slabs, with the film still strained.", "shortest_distance_across_A": "The shortest distance between an atom of the substrate and one of the film.", "interface_dipole_eV": "How far joining raises the film's levels against the substrate's, from where a common vacuum level puts them."}, "search": ["the learned potential PET-MAD, with D3's dispersion, relaxed 32 placings, and has a work of separation of 1.28 J/m² for this one", "InPS₄ ends, before relaxing and in one cell of its face, in S₂, InP at 1.3 Å, S₂ at 2.6 Å, S₂ at 2.9 Å (the cut goes through a plane of S₃, and leaves it partly filled, with S₂)", "Au₂O₃ ends, before relaxing and in one cell of its face, in O, Au at 0.5 Å, O at 1.1 Å, Au at 1.6 Å"], "other_endings": [], "bonding": "shortest distance across 1.60 Å (O–S, the film's atom first); contacts within 1.17 times their covalent radii and 0.7 Å of both atoms' shortest: O–S 1.0 per nm² at 1.60 Å, O–P 1.0 per nm² at 1.72 Å, O–In 2.9 per nm² at 2.15–2.36 Å, Au–S 3.9 per nm² at 2.24–2.31 Å, Au–In 1.0 per nm² at 2.74 Å", "structure": {"cell_A": [[5.637, 9.058, 0.0], [-5.637, 9.058, 0.0], [0.0, 0.0, 56.0]], "symbols": "S S In P S S S S In P S S S S In P S S S S In P S S S S In P S S S S In P S S S S In P S S S S In P S S S S In P S S S S In P S S S S In P S S S S In P S S S S In P S S S S In P S S O Au O Au O O Au O Au O O Au O Au O O Au O Au O O Au O Au O O Au O Au O O Au O Au O O Au O Au O O Au O Au O O Au O Au O O Au O Au O O Au O Au O O Au O Au O O Au O Au O O Au O Au O O Au O Au O O Au O Au O O Au O Au O O Au O Au O O Au O Au O O Au O Au O O Au O Au O O Au O Au O O Au O Au O O Au O Au O O Au O Au O O Au O Au O O Au O Au O O Au O Au O O Au O Au O O Au O Au O O Au O Au O O Au O Au O O Au O Au O O Au O Au O", "substrate_atoms": 84, "positions_from_the_learned_potential_A": [[3.79, 7.94, 7.18], [1.34, 5.67, 7.33], [-0.46, 17.26, 9.18], [2.59, 6.72, 8.33], [-1.56, 14.78, 9.49], [1.82, 7.91, 9.89], [1.07, 3.35, 9.99], [-1.4, 10.26, 10.25], [2.82, 4.53, 11.33], [-0.01, 2.24, 11.33], [-4.31, 10.2, 12.41], [-1.09, 12.4, 12.69], [3.91, 7.87, 12.81], [1.47, 5.71, 13.07], [0.0, 0.0, 14.16], [2.82, 6.79, 14.16], [-1.47, 14.77, 15.25], [1.73, 7.87, 15.51], [1.09, 3.34, 15.63], [-1.35, 10.24, 15.88], [2.82, 4.53, 16.98], [0.0, 2.26, 16.98], [-4.29, 10.24, 18.07], [-1.09, 12.4, 18.32], [3.91, 7.87, 18.45], [1.47, 5.71, 18.7], [0.0, 0.0, 19.79], [2.82, 6.79, 19.79], [-1.47, 14.77, 20.88], [1.72, 7.88, 21.13], [1.08, 3.1, 21.36], [-1.25, 10.41, 21.49], [-2.73, 13.38, 22.51], [-0.16, 2.16, 22.69], [-4.61, 10.1, 23.95], [-1.09, 12.36, 24.08], [3.66, 8.28, 24.42], [1.46, 5.75, 23.9], [5.28, 9.59, 26.06], [2.56, 6.81, 25.24], [-2.08, 14.49, 26.31], [0.72, 7.36, 26.25], [-1.84, 7.94, 7.18], [1.34, 14.73, 7.33], [-0.46, 8.21, 9.18], [-3.05, 6.72, 8.33], [-1.56, 5.72, 9.49], [-3.82, 7.91, 9.89], [1.07, 12.41, 9.99], [4.23, 10.26, 10.25], [-2.82, 4.53, 11.33], [-0.01, 11.3, 11.33], [1.33, 10.2, 12.41], [-1.09, 3.34, 12.69], [-1.73, 7.87, 12.81], [1.47, 14.77, 13.07], [0.0, 9.06, 14.16], [-2.82, 6.79, 14.16], [-1.47, 5.71, 15.25], [-3.91, 7.87, 15.51], [1.09, 12.4, 15.63], [4.29, 10.24, 15.88], [2.82, 13.59, 16.98], [0.0, 11.32, 16.98], [1.35, 10.24, 18.07], [-1.09, 3.34, 18.32], [-1.73, 7.87, 18.45], [1.47, 14.77, 18.7], [0.0, 9.06, 19.79], [-2.82, 6.79, 19.79], [-1.47, 5.71, 20.88], [-3.9, 7.89, 21.15], [1.18, 12.72, 21.53], [4.19, 10.19, 21.49], [-2.76, 5.05, 22.96], [0.08, 11.45, 22.66], [1.34, 10.25, 23.73], [-1.24, 3.27, 24.0], [-1.5, 7.04, 24.13], [1.34, 14.93, 24.87], [-0.09, 9.71, 25.63], [-2.75, 6.87, 25.81], [-1.66, 4.83, 26.57], [-2.61, 9.13, 26.01], [-2.65, 11.84, 48.82], [-0.81, 12.31, 48.33], [1.11, 12.78, 48.15], [-3.56, 10.95, 47.34], [-0.64, 11.01, 46.69], [-4.51, 10.05, 45.74], [0.51, 11.75, 45.23], [-2.57, 11.72, 44.61], [-0.99, 9.35, 44.07], [1.56, 12.38, 43.63], [-0.69, 10.58, 42.46], [1.28, 11.17, 42.03], [-0.3, 13.53, 41.46], [-1.72, 9.94, 40.85], [-2.21, 11.88, 40.36], [-2.78, 9.16, 39.31], [-1.15, 12.65, 38.82], [-0.86, 10.81, 38.2], [-2.66, 10.26, 37.63], [-0.13, 13.29, 37.2], [-2.39, 11.48, 36.03], [-0.41, 12.08, 35.6], [1.39, 12.63, 35.03], [-3.41, 10.84, 34.42], [-0.52, 10.97, 33.93], [-4.47, 10.06, 32.88], [0.52, 11.76, 32.37], [-2.53, 11.73, 31.8], [-1.01, 9.35, 31.22], [1.51, 12.4, 30.74], [-0.82, 10.58, 29.66], [1.07, 11.21, 29.11], [-0.25, 13.64, 28.39], [-1.87, 9.92, 28.04], [-2.29, 11.81, 27.54], [0.73, 10.03, 48.82], [2.57, 10.5, 48.33], [-1.15, 1.91, 48.15], [-0.18, 9.14, 47.34], [2.75, 9.2, 46.69], [-1.12, 8.24, 45.74], [3.89, 9.94, 45.23], [0.81, 9.91, 44.61], [2.4, 7.54, 44.07], [-0.69, 1.52, 43.63], [2.69, 8.77, 42.46], [4.67, 9.36, 42.03], [3.09, 11.72, 41.46], [1.67, 8.12, 40.85], [1.17, 10.07, 40.36], [0.6, 7.35, 39.31], [2.23, 10.84, 38.82], [2.52, 9.0, 38.2], [0.72, 8.45, 37.63], [3.25, 11.48, 37.2], [1.0, 9.67, 36.03], [2.97, 10.27, 35.6], [-0.86, 1.76, 35.03], [-0.02, 9.03, 34.42], [2.86, 9.16, 33.93], [-1.09, 8.25, 32.88], [3.95, 9.96, 32.38], [0.78, 9.91, 31.76], [2.43, 7.58, 31.25], [-0.66, 1.56, 30.74], [2.65, 8.93, 29.75], [4.56, 9.43, 29.13], [2.72, 11.91, 28.39], [1.58, 8.22, 28.13], [1.02, 10.07, 27.43], [-3.78, 6.4, 48.82], [-1.94, 6.88, 48.33], [-0.02, 7.35, 48.15], [0.95, 14.57, 47.34], [-1.76, 5.57, 46.69], [0.0, 13.68, 45.74], [-0.62, 6.32, 45.23], [-3.7, 6.29, 44.61], [-2.11, 3.91, 44.07], [0.43, 6.95, 43.63], [-1.82, 5.14, 42.46], [0.16, 5.74, 42.03], [-1.42, 8.1, 41.46], [2.79, 13.56, 40.85], [-3.34, 6.44, 40.36], [1.73, 12.78, 39.31], [-2.28, 7.21, 38.82], [-1.99, 5.38, 38.2], [1.85, 13.89, 37.63], [-1.26, 7.86, 37.2], [-3.51, 6.05, 36.03], [-1.54, 6.64, 35.6], [0.27, 7.19, 35.03], [1.1, 14.46, 34.42], [-1.65, 5.54, 33.93], [0.04, 13.69, 32.88], [-0.59, 6.32, 32.42], [-3.72, 6.29, 31.76], [-2.11, 3.96, 31.19], [0.45, 6.98, 30.84], [-1.83, 5.26, 29.71], [0.07, 5.78, 29.26], [-1.48, 8.03, 28.57], [2.1, 13.7, 27.85], [-3.64, 6.75, 27.28], [-0.39, 4.59, 48.82], [1.44, 5.07, 48.33], [3.36, 5.53, 48.15], [-1.31, 3.7, 47.34], [1.62, 3.76, 46.69], [3.39, 11.86, 45.74], [2.76, 4.5, 45.23], [-0.32, 4.47, 44.61], [1.27, 2.1, 44.07], [-1.82, 14.2, 43.63], [1.56, 3.33, 42.46], [-2.1, 12.98, 42.03], [1.96, 6.29, 41.46], [0.54, 2.69, 40.85], [0.04, 4.63, 40.36], [-0.53, 1.91, 39.31], [1.1, 5.4, 38.82], [1.39, 3.56, 38.2], [-0.41, 3.02, 37.63], [2.13, 6.04, 37.2], [-0.13, 4.24, 36.03], [1.85, 4.83, 35.6], [-1.99, 14.44, 35.03], [-1.15, 3.6, 34.42], [1.73, 3.73, 33.93], [3.42, 11.88, 32.88], [2.8, 4.51, 32.38], [-0.32, 4.47, 31.81], [1.32, 2.15, 31.18], [-1.82, 14.21, 30.75], [1.64, 3.39, 29.63], [-2.09, 12.95, 29.14], [1.91, 6.37, 28.73], [0.24, 2.75, 27.7], [-0.29, 4.76, 27.41], [4.12, 8.22, 48.82], [-5.32, 8.69, 48.33], [-3.4, 9.16, 48.15], [3.2, 7.33, 47.34], [0.49, 16.44, 46.69], [2.26, 6.43, 45.74], [-4.0, 8.13, 45.23], [4.19, 8.1, 44.61], [0.14, 14.78, 44.07], [-2.95, 8.76, 43.63], [0.43, 16.01, 42.46], [-3.23, 7.55, 42.03], [-4.81, 9.91, 41.46], [-0.59, 15.37, 40.85], [4.55, 8.26, 40.36], [-1.65, 14.59, 39.31], [5.61, 9.03, 38.82], [0.27, 16.25, 38.2], [4.1, 6.64, 37.63], [-4.64, 9.67, 37.2], [4.38, 7.86, 36.03], [-4.92, 8.45, 35.6], [-3.12, 9.01, 35.03], [3.36, 7.22, 34.42], [0.6, 16.41, 33.93], [2.29, 6.44, 32.88], [-3.99, 8.13, 32.38], [4.24, 8.11, 31.79], [0.12, 14.81, 31.19], [-2.97, 8.74, 30.76], [0.36, 16.08, 29.59], [-3.3, 7.56, 29.14], [-5.03, 9.88, 28.08], [-0.78, 15.49, 27.95], [4.24, 8.33, 27.49]], "relaxed_positions_A": [[3.79, 7.94, 7.18], [1.34, 5.67, 7.33], [-0.46, 17.26, 9.18], [2.59, 6.72, 8.33], [-1.56, 14.78, 9.49], [1.82, 7.91, 9.89], [1.07, 3.35, 9.99], [-1.4, 10.26, 10.25], [2.82, 4.53, 11.33], [-0.01, 2.24, 11.33], [-4.31, 10.2, 12.41], [-1.09, 12.4, 12.69], [3.91, 7.87, 12.81], [1.47, 5.71, 13.07], [0.0, 0.0, 14.16], [2.82, 6.79, 14.16], [-1.47, 14.77, 15.25], [1.73, 7.87, 15.51], [1.09, 3.34, 15.63], [-1.35, 10.24, 15.88], [2.82, 4.53, 16.98], [0.0, 2.26, 16.98], [-4.29, 10.24, 18.07], [-1.09, 12.4, 18.32], [3.91, 7.87, 18.45], [1.47, 5.71, 18.7], [0.0, 0.0, 19.79], [2.82, 6.79, 19.79], [-1.47, 14.77, 20.88], [1.71, 7.88, 21.14], [1.07, 3.12, 21.31], [-1.26, 10.38, 21.52], [-2.75, 13.38, 22.5], [-0.15, 2.16, 22.67], [-4.6, 10.1, 23.93], [-1.11, 12.37, 24.08], [3.66, 8.29, 24.44], [1.44, 5.74, 23.9], [5.25, 9.7, 26.08], [2.55, 6.82, 25.22], [-2.1, 14.49, 26.32], [0.7, 7.36, 26.25], [-1.84, 7.94, 7.18], [1.34, 14.73, 7.33], [-0.46, 8.21, 9.18], [-3.05, 6.72, 8.33], [-1.56, 5.72, 9.49], [-3.82, 7.91, 9.89], [1.07, 12.41, 9.99], [4.23, 10.26, 10.25], [-2.82, 4.53, 11.33], [-0.01, 11.3, 11.33], [1.33, 10.2, 12.41], [-1.09, 3.34, 12.69], [-1.73, 7.87, 12.81], [1.47, 14.77, 13.07], [0.0, 9.06, 14.16], [-2.82, 6.79, 14.16], [-1.47, 5.71, 15.25], [-3.91, 7.87, 15.51], [1.09, 12.4, 15.63], [4.29, 10.24, 15.88], [2.82, 13.59, 16.98], [0.0, 11.32, 16.98], [1.35, 10.24, 18.07], [-1.09, 3.34, 18.32], [-1.73, 7.87, 18.45], [1.47, 14.77, 18.7], [0.0, 9.06, 19.79], [-2.82, 6.79, 19.79], [-1.47, 5.71, 20.88], [-3.91, 7.88, 21.16], [1.17, 12.69, 21.49], [4.18, 10.2, 21.47], [-2.79, 5.03, 22.94], [0.08, 11.45, 22.66], [1.36, 10.29, 23.77], [-1.23, 3.28, 24.0], [-1.59, 7.1, 24.09], [1.32, 14.83, 24.88], [-0.11, 9.72, 25.65], [-2.8, 6.88, 25.78], [-1.67, 4.83, 26.57], [-2.65, 9.14, 26.01], [-2.64, 11.83, 48.8], [-0.8, 12.3, 48.3], [1.12, 12.77, 48.13], [-3.55, 10.94, 47.32], [-0.63, 11.0, 46.66], [-4.5, 10.04, 45.71], [0.52, 11.74, 45.2], [-2.56, 11.71, 44.59], [-0.98, 9.33, 44.04], [1.57, 12.37, 43.61], [-0.69, 10.56, 42.43], [1.29, 11.16, 42.01], [-0.29, 13.52, 41.44], [-1.71, 9.92, 40.82], [-2.21, 11.86, 40.33], [-2.77, 9.15, 39.28], [-1.14, 12.64, 38.79], [-0.85, 10.8, 38.17], [-2.66, 10.25, 37.61], [-0.12, 13.28, 37.18], [-2.38, 11.47, 36.0], [-0.4, 12.06, 35.58], [1.4, 12.61, 35.01], [-3.4, 10.83, 34.39], [-0.52, 10.96, 33.9], [-4.46, 10.05, 32.85], [0.52, 11.75, 32.35], [-2.54, 11.72, 31.76], [-1.01, 9.33, 31.21], [1.51, 12.39, 30.72], [-0.8, 10.57, 29.65], [1.09, 11.19, 29.1], [-0.22, 13.63, 28.39], [-1.87, 9.92, 28.04], [-2.24, 11.79, 27.52], [0.74, 10.01, 48.8], [2.58, 10.49, 48.3], [-1.14, 1.9, 48.13], [-0.17, 9.13, 47.32], [2.75, 9.18, 46.66], [-1.12, 8.23, 45.71], [3.9, 9.93, 45.2], [0.82, 9.9, 44.59], [2.4, 7.52, 44.04], [-0.69, 1.5, 43.61], [2.7, 8.75, 42.43], [4.67, 9.35, 42.01], [3.09, 11.71, 41.44], [1.68, 8.11, 40.82], [1.18, 10.05, 40.33], [0.61, 7.33, 39.28], [2.24, 10.82, 38.79], [2.53, 8.99, 38.17], [0.73, 8.44, 37.61], [3.26, 11.47, 37.18], [1.0, 9.66, 36.0], [2.98, 10.25, 35.58], [-0.85, 1.74, 35.01], [-0.02, 9.02, 34.39], [2.87, 9.15, 33.9], [-1.08, 8.24, 32.85], [3.95, 9.95, 32.37], [0.78, 9.91, 31.74], [2.43, 7.57, 31.24], [-0.66, 1.55, 30.73], [2.65, 8.9, 29.74], [4.57, 9.4, 29.15], [2.71, 11.93, 28.38], [1.6, 8.21, 28.12], [1.04, 10.07, 27.43], [-3.77, 6.39, 48.8], [-1.93, 6.86, 48.3], [-0.01, 7.33, 48.13], [0.96, 14.56, 47.32], [-1.76, 5.56, 46.66], [0.01, 13.66, 45.71], [-0.61, 6.3, 45.2], [-3.69, 6.27, 44.59], [-2.11, 3.9, 44.04], [0.44, 6.94, 43.61], [-1.81, 5.13, 42.43], [0.16, 5.72, 42.01], [-1.42, 8.09, 41.44], [2.8, 13.55, 40.82], [-3.33, 6.43, 40.33], [1.74, 12.77, 39.28], [-2.27, 7.2, 38.79], [-1.98, 5.36, 38.17], [1.85, 13.87, 37.61], [-1.25, 7.84, 37.18], [-3.51, 6.03, 36.0], [-1.53, 6.63, 35.58], [0.27, 7.18, 35.01], [1.11, 14.45, 34.39], [-1.64, 5.52, 33.9], [0.05, 13.67, 32.85], [-0.58, 6.31, 32.39], [-3.73, 6.29, 31.72], [-2.11, 3.95, 31.18], [0.45, 6.98, 30.82], [-1.83, 5.23, 29.68], [0.06, 5.78, 29.26], [-1.51, 8.04, 28.59], [2.08, 13.71, 27.83], [-3.65, 6.73, 27.28], [-0.39, 4.58, 48.8], [1.45, 5.05, 48.3], [3.37, 5.52, 48.13], [-1.3, 3.69, 47.32], [1.63, 3.75, 46.66], [3.39, 11.85, 45.71], [2.77, 4.49, 45.2], [-0.31, 4.46, 44.59], [1.28, 2.09, 44.04], [-1.81, 14.18, 43.61], [1.57, 3.32, 42.43], [-2.09, 12.97, 42.01], [1.97, 6.27, 41.44], [0.55, 2.68, 40.82], [0.05, 4.62, 40.33], [-0.52, 1.9, 39.28], [1.11, 5.39, 38.79], [1.4, 3.55, 38.17], [-0.4, 3.0, 37.61], [2.13, 6.03, 37.18], [-0.12, 4.22, 36.0], [1.85, 4.82, 35.58], [-1.98, 14.43, 35.01], [-1.14, 3.58, 34.39], [1.74, 3.71, 33.9], [3.43, 11.86, 32.85], [2.8, 4.5, 32.35], [-0.32, 4.47, 31.78], [1.32, 2.13, 31.16], [-1.82, 14.2, 30.73], [1.63, 3.36, 29.58], [-2.08, 12.93, 29.13], [1.89, 6.36, 28.72], [0.26, 2.71, 27.76], [-0.32, 4.7, 27.43], [4.12, 8.2, 48.8], [-5.31, 8.67, 48.3], [-3.39, 9.14, 48.13], [3.21, 7.31, 47.32], [0.5, 16.43, 46.66], [2.27, 6.42, 45.71], [-3.99, 8.11, 45.2], [4.2, 8.08, 44.59], [0.15, 14.77, 44.04], [-2.94, 8.75, 43.61], [0.44, 16.0, 42.43], [-3.22, 7.53, 42.01], [-4.8, 9.9, 41.44], [-0.58, 15.36, 40.82], [4.56, 8.24, 40.33], [-1.65, 14.58, 39.28], [5.62, 9.01, 38.79], [0.27, 16.23, 38.17], [4.11, 6.62, 37.61], [-4.63, 9.65, 37.18], [4.39, 7.85, 36.0], [-4.91, 8.44, 35.58], [-3.11, 8.99, 35.01], [3.37, 7.2, 34.39], [0.61, 16.39, 33.9], [2.3, 6.43, 32.85], [-3.99, 8.11, 32.36], [4.23, 8.11, 31.77], [0.11, 14.8, 31.17], [-2.97, 8.73, 30.75], [0.35, 16.06, 29.57], [-3.32, 7.56, 29.14], [-4.99, 9.87, 28.19], [-0.77, 15.48, 27.93], [4.31, 8.33, 27.48]], "largest_force_eV_per_A": 0.018}, "notes_on_the_results": {"warnings": ["InPS₄'s bare levels, and so the dipole, are those of its partly filled plane, and may be far from a real surface's. So may the line-up, where the crystals hardly bond.", "Alone, the slab of Au₂O₃ has states deep in its gap, as a face that isn't fully reconstructed does. Its bare levels, the dipole and the work may therefore be far from a real surface's, and so may the line-up where the crystals hardly bond.", "The joined cell has rearranged, moving an atom of S in InPS₄ by 1.9 Å, and another search could end elsewhere."]}, "run_times": ["structure search with the learned potential PET-MAD and D3 (259 atoms): 1,050 s on 16 vCPUs (AMD EPYC).", "r²SCAN+rVV10 potentials and edges of a bulk crystal in our DFT code, 2 runs (6 to 10 atoms): 9 to 10 s each on 16 vCPUs (AMD EPYC).", "HSE06 band edges of a bulk crystal in our DFT code, 2 runs (6 to 10 atoms): 13 to 31 s each on 16 vCPUs (AMD EPYC, Intel Xeon).", "r²SCAN+rVV10 relaxation of a slab in our DFT code, 3 runs (84 to 259 atoms): 71 to 837 s each on 16 vCPUs (AMD EPYC, Intel Xeon).", "r²SCAN+rVV10 single point of a slab in our DFT code, 3 runs (84 to 259 atoms): 24 to 529 s each on 16 vCPUs (AMD EPYC, Intel Xeon)."]}